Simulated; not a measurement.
{"formula": "FrI2F", "space_group": "P4/mmm", "property": "orbital make-up of the electronic states", "method": {"name": "r²SCAN+rVV10, with Löwdin's projections of the states", "program": "our DFT code", "known_error": "In our tests on 61 crystals, our DFT code and VASP agreed within 0.05 eV on a centre and 1 point on a share nine times in ten, but another choice of orbitals often changes a share by 10 to 60% of itself, and typically moves a centre by 0.1 eV, or by 0.3 for an early metal's d and 0.7 for a metal's p."}, "notes": ["Our DFT code projects the states on free atoms' orbitals, made orthogonal by Löwdin's method, and our own script averages over energy, so counts and shares are approximate.", "A shell's centre is the mean energy of the middle 80% of its filled states, over all its element's atoms, and its marks are the means around their 10% and 90% points. Its count includes its share of the bonds, so a formally empty shell has one too.", "What a shell has below the lowest energy that is counted, as in the 2s bands of N, O and F, is left out, so its count can be short.", "Energies are from the valence-band top, and states are counted down to −12 eV. A shell may have gaps between its marks, so its centre is a mean and needn't be a level. Weight in a distant band can pull a mark far out, and the centre too.", "The shares of the highest filled and the lowest empty state are means over any states that are degenerate with them. Those within 0.3 eV can differ, since a flatter band nearby can outweigh that state.", "The rest of the states lies in shells that aren't named, such as most elements' outer s, or in no orbital, as between the atoms. Most metals' empty p shells aren't projected on, so their neighbours' counts and shares take in part of that weight.", "These states are calculated without spin–orbit coupling, which would split I 5p.", "The remaining notes are on the crystal's structure and ground state.", "Nearly all the compounds of Fr from which the hull is built are copies of like elements' compounds, so a missing competing phase is likelier than usual.", "The gap of a halide in r²SCAN+rVV10 is typically 25 to 35% too narrow, by our tests.", "With spin–orbit coupling a gap in r²SCAN+rVV10 is usually too narrow, so it needn't be nearer the real one than the gap without."], "structure": {"cell": {"a": 4.408, "c": 7.94}, "sites": [["Fr", "1a", 0, 0, 0], ["I", "2h", 0.5, 0.5, 0.3273], ["F", "1c", 0.5, 0.5, 0]], "relaxed_in": "r²SCAN+rVV10", "starting_structure": "a guess, made by putting other elements into another crystal's structure, with its cell estimated from like compounds, by learned potentials and a fit to DFT's volumes"}, "values": {"filled_shells": {"I 5p": {"electrons_per_atom": 5.0, "centre_eV": -1.81, "lower_mark_eV": -4.1, "upper_mark_eV": -0.4}, "F 2p": {"electrons_per_atom": 5.7, "centre_eV": -2.99, "lower_mark_eV": -4.9, "upper_mark_eV": -1.8}}, "shares_within_0.3_eV_of_the_valence_band_top_percent": {"I 5p": 97, "F 2p": 2, "the rest": 1}, "shares_within_0.3_eV_of_the_conduction_band_bottom_percent": {"I 5p": 81, "F 2p": 2, "the rest": 17}, "shares_of_the_highest_filled_state_percent": {"I 5p": 96, "F 2p": 4}, "shares_of_the_lowest_empty_state_percent": {"I 5p": 78, "the rest": 22}}, "ground_state": {"method": "r²SCAN+rVV10", "program": "our DFT code", "energy_above_hull_meV_per_atom": 22, "magnetic_order": "none"}, "run_times": {"this_property": ["Our DFT code, r²SCAN+rVV10 single point with density of states (4 atoms, 144 k-points, 1,183-point k-mesh for the density of states): 19 s on 4 vCPUs (AMD EPYC)."]}}